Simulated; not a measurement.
{"series": "Adsorption of the radicals CH3, NH2, OH and F on hydroxylated α-Al₂O₃(0001), with 5.1 terminal OH and 5.1 bridging OH per nm²", "what_changes": "the element", "about": "These values are gathered from the members' own records, and the series may have further members that aren't given here. A pair of members is compared in the methods that have both. The methods disagree on it if two put it in opposite orders, each by more than any stated margin, and it's otherwise too close to tell if one is within that margin. Signs are counted likewise. A percentage is null where the mean size is within the margin. Agreement between methods doesn't show that they're right.", "quantities": [{"quantity": "adsorption energy, in eV", "methods_and_checks": ["Plane-wave PAW DFT, with one adsorbate in a periodic slab's cell. A learned potential proposed the poses, r²SCAN+rVV10 relaxed the best, and the other functionals took its lowest structure, which they relaxed again on metals and left as it was elsewhere, so another form may be lower in them. Each value is for the lowest structure found in which the adsorbate stays whole, counted from the clean slab and the free adsorbate, and is negative for binding. A member that reacted in every start, or in effect in its lowest structure, is missing. Reactions weren't searched for and no barrier was calculated, so a member with no remark on a lower product may be only metastable too. Members can also differ in their cell, as each one's coverage shows, and unlike surfaces in their slab's thickness and in how fully they're ended."], "members": [{"member": "NH2", "note": "0.7 per nm²; N bonded to the surface's Al at 2.03 Å, hydrogen-bonded, with 1 O–H bond of the slab opened; the search also met a lower product of a reaction, at -1.56 eV in r²SCAN+rVV10; its class is unchecked against measurements", "r²SCAN+rVV10": -1.06, "rev-vdW-DF2": -1.02, "RPBE-D3": -0.9, "HSE06-D3": -0.93, "ωB97M-V": -0.93}, {"member": "OH", "note": "0.7 per nm²; O bonded to the surface's Al at 1.75 Å, hydrogen-bonded, with 1 O–H bond of the slab opened; the search also met a lower product of a reaction, at -1.47 eV in r²SCAN+rVV10; its class is unchecked against measurements; its own record has a doubt", "r²SCAN+rVV10": -1.33, "rev-vdW-DF2": -1.61, "RPBE-D3": -1.31, "HSE06-D3": -0.86}, {"member": "F", "note": "0.7 per nm²; F bonded to the surface's Al at 1.71 Å, with 1 O–H bond of the slab opened; its class is unchecked against measurements; its own record has a doubt", "r²SCAN+rVV10": -2.68, "rev-vdW-DF2": -3.12, "RPBE-D3": -2.76, "HSE06-D3": -1.76}], "agreement": {"margin": 0.05, "all methods": {"on_each_member's_sign": {"agree": 3, "disagree": 0}, "on_each_pair's_order": {"agree": 2, "disagree": 1}}, "rev-vdW-DF2 against r²SCAN+rVV10": {"on_each_member's_sign": {"agree": 3, "disagree": 0}, "on_each_pair's_order": {"agree": 3, "disagree": 0}, "mean_difference": -0.227, "mean_absolute_difference_as_percent_of_the_mean_size": 15.0, "mean_absolute_difference_in_changes_between_members_as_percent_of_their_mean_size": 29.6}, "RPBE-D3 against r²SCAN+rVV10": {"on_each_member's_sign": {"agree": 3, "disagree": 0}, "on_each_pair's_order": {"agree": 3, "disagree": 0}, "mean_difference": 0.0333, "mean_absolute_difference_as_percent_of_the_mean_size": 5.1, "mean_absolute_difference_in_changes_between_members_as_percent_of_their_mean_size": 14.8}, "HSE06-D3 against r²SCAN+rVV10": {"on_each_member's_sign": {"agree": 3, "disagree": 0}, "on_each_pair's_order": {"agree": 2, "disagree": 1}, "mean_difference": 0.507, "mean_absolute_difference_as_percent_of_the_mean_size": 30.0, "mean_absolute_difference_in_changes_between_members_as_percent_of_their_mean_size": 48.8}}}]}